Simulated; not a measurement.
{"formula": "Pt3Au5", "space_group": "Cmmm", "property": "orbital make-up of the electronic states", "method": {"name": "r²SCAN, with Löwdin's projections of the states", "program": "our DFT code", "known_error": "In our tests on 61 crystals, our DFT code and VASP agreed within 0.05 eV on a centre and 1 point on a share nine times in ten, but another choice of orbitals often changes a share by 10 to 60% of itself, and typically moves a centre by 0.1 eV, or by 0.3 for an early metal's d and 0.7 for a metal's p."}, "notes": ["Our DFT code projects the states on free atoms' orbitals, made orthogonal by Löwdin's method, and our own script averages over energy, so counts and shares are approximate.", "A shell's centre is the mean energy of the middle 80% of its filled states, over all its element's atoms, and its marks are the means around their 10% and 90% points. Its count includes its share of the bonds, so a formally empty shell has one too.", "Energies are from the Fermi level, and states are counted down to −12 eV. A shell may have gaps between its marks, so its centre is a mean and needn't be a level. Weight in a distant band can pull a mark far out, and the centre too.", "Densities of states are of both spins, and are converged to about 5%, except beside narrow peaks and in dips. Those at the Fermi level are averaged over about 0.1 eV, so beside a steep edge they take in its tail.", "The rest of the states lies in shells that aren't named, such as most elements' outer s, or in no orbital, as between the atoms. Most metals' empty p shells aren't projected on, so their neighbours' counts and shares take in part of that weight.", "These states are calculated without spin–orbit coupling, which would split Au 5d and Pt 5d."], "values": {"filled_shells": {"Pt 5d": {"electrons_per_atom": 9.2, "centre_eV": -2.47, "lower_mark_eV": -5.5, "upper_mark_eV": -0.6}, "Au 5d": {"electrons_per_atom": 9.7, "centre_eV": -4.21, "lower_mark_eV": -6.2, "upper_mark_eV": -1.6}}, "states_at_the_fermi_level_per_eV_per_atom": 0.47, "mean_states_per_eV_per_atom_in_ranges_from_the_fermi_level": {"−1.5 to 0 eV": 1.25, "−0.3 to 0 eV": 0.58, "0 to 0.3 eV": 0.45, "0 to 1.5 eV": 0.29}, "shares_at_the_fermi_level_percent": {"Pt 5d": 51, "Au 5d": 21, "the rest": 28}, "states_at_the_fermi_level_per_eV_per_atom_of_its_element": {"Pt 5d": 0.63, "Au 5d": 0.16}}, "structure": {"cell": {"a": 8.179, "b": 8.069, "c": 4.023}, "sites": [["Pt", "2a", 0, 0, 0], ["Pt", "4j", 0, 0.2449, 0.5], ["Au", "2b", 0.5, 0, 0], ["Au", "4e", 0.25, 0.25, 0], ["Au", "4h", 0.2498, 0, 0.5]], "relaxed_in": "r²SCAN", "starting_structure": "a guess, made by putting other elements into a known structure and scaling its cell"}, "ground_state": {"method": "r²SCAN", "program": "our DFT code", "energy_above_hull_meV_per_atom": 53, "magnetic_order": "none"}, "notes_on_the_results": {"notes": ["Within 1.5 eV of the Fermi level the density of states, per eV and atom and averaged over about 0.1 eV, is highest (1.81) at −1.45 eV. Within 1.5 eV of the Fermi level it is lowest (0.19) at +0.95 eV."]}, "run_times": {"this_property": ["Our DFT code, r²SCAN single point with density of states (8 atoms, 324 k-points, 2,304-point k-mesh for the density of states): 24 s on 16 vCPUs (AMD EPYC)."]}}